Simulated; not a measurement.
{"material": "Fm-3m PrN(100) on Fm-3m CeO₂(110)", "family": "junctions of semiconductors and insulators", "design": {"substrate": "CeO2", "film": "PrN", "fit": 1}, "method": "One abrupt interface between two stoichiometric slabs in vacuum, at 0 K, with the film strained to the substrate. Indices are on the axes of each space group's standard setting. Each crystal was relaxed beforehand in r²SCAN+rVV10 in VASP. The learned potential PET-MAD ranked its faces and endings, and with D3 chose the arrangement, and but for magnetic metals and some other magnets set the film's thinning and inner displacements and each slab's far face, which DFT holds as they are. r²SCAN+rVV10 in our DFT code (PAW, 480 eV, dipole correction) relaxed up to 6 Å on each side of the interface, and the same atoms of each slab alone, for up to three pairs of endings. The values are those of the pair with the highest work of separation less the cost of its two cuts, which is the potential's less what the bare slabs gain in DFT. Band edges are those of the unstrained bulk crystals in HSE06, plus any spin–orbit shift from r²SCAN in VASP, lined up by the atoms' potentials in each slab's middle, and followed to the interface along any field there.", "check_against_measurements": {"summary": "The valence offsets were compared with published measurements on 103 pairs, whatever face was measured, and the conduction offsets on 40, many of them derived from measured gaps. They were 0.91 and 0.93 eV off (root mean square). Half of the valence offsets were within 0.38 eV, but 19 missed by over 1 eV, and the worst by 3.9 eV. Sorted afterwards, those with a face that is said to be made neutral by a partly filled plane, or with a warning of a field, did no better than predicting no change, and those with a gap of over 6 eV were about 1.2 eV off. The work and the dipole are unchecked. About a fifth of the library was added after this comparison: most of its magnets, ordered alloys and semimetals, every crystal of over 24 atoms, and those with Pr, Nd or a noble gas.", "properties": {"valence offset": {"bar": "missed, with a mean error in a change of 0.92 eV, against a bar of 0.35 and 1.76 for predicting no change", "least_change_taken_as_resolved": "0.95 eV"}, "conduction offset": {"bar": "missed, with a mean error in a change of 0.70 eV, against a bar of 0.35 and 1.42 for predicting no change", "least_change_taken_as_resolved": "0.95 eV"}}}, "warnings": ["The 4f electrons of Pr are held in the core, as for a trivalent atom, by pslibrary's PAW files with an added f projector that was set by agreement with VASP.", "In real PrN, 4f levels can lie inside this gap, which may then be narrower, and neither code has them.", "Nothing tests how far the two crystals would react in time, or whether this interface could be grown. Other faces, endings or oxygen contents can give very different values."], "caution": "Some of these results are doubtful; see the notes after them.", "substrate": {"formula": "CeO2", "space_group": "Fm-3m", "lattice_lengths_A": [5.422, 5.422, 5.422], "face": "(110)", "cells_in_the_ending": 1, "outer_planes_before_relaxing": "CeO₂, CeO₂ at 1.9 Å", "on_the_relaxed_bare_face": "each element's outermost atom lies at a depth of 0.0 Å for O and 0.1 Å for Ce", "hse06_gap_eV": 3.48, "r2scan_rvv10_gap_without_spin_orbit_coupling_eV": 2.23, "spin_orbit_coupling_included": true, "bare_ionisation_energy_eV": 6.05, "bare_electron_affinity_eV": 2.57}, "film": {"formula": "PrN", "space_group": "Fm-3m", "lattice_lengths_A": [5.202, 5.202, 5.202], "face": "(100)", "cells_in_the_ending": 1, "outer_planes_before_relaxing": "PrN, PrN at 2.6 Å", "on_the_relaxed_bare_face": "each element's outermost atom lies at a depth of 0.0 Å for Pr and 0.1 Å for N", "note": "The lattice lengths are the unstrained crystal's, and the bare levels the strained film's.", "hse06_gap_eV": 0.42, "r2scan_rvv10_gap_without_spin_orbit_coupling_eV": 0.06, "spin_orbit_coupling_included": true, "bare_ionisation_energy_eV": 3.67, "bare_electron_affinity_eV": 3.26}, "fit": "3 cells of PrN(100) on 2 of CeO₂(110), with [011] along [1-10], in 41.6 Å² and 114 atoms; the film is strained by +4.2% and −1.7% in the plane and −0.6% along its normal", "values": {"valence_offset_eV": 2.29, "conduction_offset_eV": -0.77, "work_of_separation_J_per_m2": 1.87, "shortest_distance_across_A": 2.41, "interface_dipole_eV": -0.09, "alignment": "straddling (type I), with the lower conduction edge in PrN and the higher valence edge in PrN"}, "standard_errors": {}, "definitions": {"valence_offset_eV": "The film's valence edge less the substrate's.", "conduction_offset_eV": "The film's conduction edge less the substrate's.", "work_of_separation_J_per_m2": "The energy to part the interface into two relaxed slabs, with the film still strained.", "shortest_distance_across_A": "The shortest distance between an atom of the substrate and one of the film.", "interface_dipole_eV": "How far joining raises the film's levels against the substrate's, from where a common vacuum level puts them."}, "search": ["the learned potential PET-MAD, with D3's dispersion, relaxed 32 placings, and has a work of separation of 2.15 J/m² for this one", "CeO₂ ends, before relaxing and in one cell of its face, in CeO₂, CeO₂ at 1.9 Å", "PrN ends, before relaxing and in one cell of its face, in PrN, PrN at 2.6 Å", "the potential has no spin, and was given La in place of Pr"], "other_endings": [], "bonding": "shortest distance across 2.41 Å (Pr–O, the film's atom first); contacts within 1.17 times their covalent radii and 0.7 Å of both atoms' shortest: Pr–O 9.6 per nm² at 2.41–2.50 Å, N–Ce 4.8 per nm² at 2.46–2.53 Å", "structure": {"cell_A": [[3.834, 0.0, 0.0], [0.0, 10.844, 0.0], [0.0, 0.0, 53.76]], "symbols": "Ce O O Ce O O Ce O O Ce O O Ce O O Ce O O Ce O O Ce O O Ce O O Ce O O Ce O O Ce O O Ce O O Ce O O Ce O O Ce O O Ce O O Ce O O Ce O O Ce O O Pr N Pr N Pr N Pr N Pr N Pr N Pr N Pr N Pr N Pr N Pr N Pr N Pr N Pr N Pr N Pr N Pr N Pr N Pr N Pr N Pr N Pr N Pr N Pr N Pr N Pr N Pr N", "substrate_atoms": 60, "positions_from_the_learned_potential_A": [[1.92, 2.71, 6.84], [3.83, 3.99, 6.71], [0.0, 1.42, 6.71], [0.0, 10.84, 8.47], [1.92, 1.36, 8.58], [1.92, 4.06, 8.58], [1.92, 2.71, 10.54], [3.83, 4.06, 10.5], [0.0, 1.35, 10.5], [3.83, 0.0, 12.41], [1.92, 1.36, 12.41], [1.92, 4.07, 12.41], [1.92, 2.71, 14.32], [3.83, 4.07, 14.32], [0.0, 1.36, 14.32], [0.0, 0.0, 16.24], [1.92, 1.36, 16.24], [1.92, 4.07, 16.24], [1.92, 2.71, 18.16], [0.0, 4.07, 18.16], [3.83, 1.36, 18.16], [3.83, 10.82, 20.03], [1.92, 1.35, 20.06], [1.92, 4.08, 20.06], [1.92, 2.71, 21.93], [0.0, 4.06, 21.96], [0.0, 1.37, 21.95], [3.83, 0.1, 23.79], [1.92, 1.41, 23.88], [1.92, 4.01, 23.92], [1.92, 8.13, 6.84], [3.83, 9.41, 6.71], [0.0, 6.84, 6.71], [0.0, 5.42, 8.47], [1.92, 6.78, 8.58], [1.92, 9.48, 8.58], [1.92, 8.13, 10.54], [3.83, 9.48, 10.5], [0.0, 6.78, 10.5], [3.83, 5.42, 12.41], [1.92, 6.78, 12.41], [1.92, 9.49, 12.41], [1.92, 8.13, 14.32], [3.83, 9.49, 14.32], [0.0, 6.78, 14.32], [0.0, 5.42, 16.24], [1.92, 6.78, 16.24], [1.92, 9.49, 16.24], [1.92, 8.13, 18.16], [0.0, 9.49, 18.16], [3.83, 6.78, 18.16], [0.0, 5.45, 20.03], [1.92, 6.79, 20.11], [1.92, 9.48, 20.11], [1.91, 8.14, 22.11], [0.0, 9.48, 22.04], [0.0, 6.78, 22.05], [0.0, 5.32, 23.78], [1.92, 6.64, 24.05], [1.92, 9.6, 24.03], [1.92, 9.83, 47.05], [3.83, 8.01, 46.95], [0.01, 8.02, 44.52], [1.92, 9.83, 44.61], [1.92, 6.21, 41.91], [0.01, 8.02, 41.91], [0.01, 8.02, 39.32], [1.92, 6.21, 39.32], [1.92, 9.82, 36.73], [0.01, 8.02, 36.73], [0.01, 8.02, 34.15], [1.92, 9.82, 34.15], [1.92, 9.82, 31.56], [0.01, 8.02, 31.56], [0.0, 8.02, 29.07], [1.92, 9.89, 29.01], [1.92, 9.66, 26.42], [0.0, 8.03, 26.7], [1.92, 6.21, 47.05], [3.83, 4.39, 46.95], [0.01, 4.4, 44.52], [1.92, 6.21, 44.61], [1.92, 2.59, 41.91], [0.01, 4.4, 41.91], [0.01, 4.4, 39.32], [1.92, 2.59, 39.32], [1.92, 6.21, 36.73], [0.01, 4.4, 36.73], [0.01, 4.4, 34.15], [1.92, 6.21, 34.15], [1.92, 6.21, 31.56], [0.01, 4.4, 31.56], [0.01, 4.34, 28.89], [1.92, 6.2, 29.02], [1.92, 6.3, 26.48], [3.83, 4.52, 26.31], [1.92, 2.6, 47.05], [3.83, 0.78, 46.95], [0.01, 0.79, 44.52], [1.92, 2.6, 44.61], [1.92, 9.82, 41.91], [0.01, 0.79, 41.91], [0.01, 0.79, 39.32], [1.92, 9.82, 39.32], [1.92, 2.59, 36.73], [0.01, 0.79, 36.73], [0.01, 0.79, 34.15], [1.92, 2.59, 34.15], [1.92, 2.59, 31.56], [0.01, 0.79, 31.56], [0.0, 0.82, 28.86], [1.92, 2.6, 28.98], [1.93, 2.64, 25.9], [3.83, 0.72, 26.18]], "relaxed_positions_A": [[1.92, 2.71, 6.84], [3.83, 3.99, 6.71], [0.0, 1.42, 6.71], [0.0, 10.84, 8.47], [1.92, 1.36, 8.58], [1.92, 4.06, 8.58], [1.92, 2.71, 10.54], [3.83, 4.06, 10.5], [0.0, 1.35, 10.5], [3.83, 0.0, 12.41], [1.92, 1.36, 12.41], [1.92, 4.07, 12.41], [1.92, 2.71, 14.32], [3.83, 4.07, 14.32], [0.0, 1.36, 14.32], [0.0, 0.0, 16.24], [1.92, 1.36, 16.24], [1.92, 4.07, 16.24], [1.92, 2.71, 18.16], [0.0, 4.07, 18.16], [3.83, 1.36, 18.16], [3.83, 10.81, 20.06], [1.92, 1.34, 20.06], [1.92, 4.08, 20.06], [1.92, 2.7, 21.95], [0.0, 4.05, 21.95], [0.0, 1.36, 21.94], [3.83, 0.1, 23.81], [1.92, 1.4, 23.87], [1.92, 4.0, 23.89], [1.92, 8.13, 6.84], [3.83, 9.41, 6.71], [0.0, 6.84, 6.71], [0.0, 5.42, 8.47], [1.92, 6.78, 8.58], [1.92, 9.48, 8.58], [1.92, 8.13, 10.54], [3.83, 9.48, 10.5], [0.0, 6.78, 10.5], [3.83, 5.42, 12.41], [1.92, 6.78, 12.41], [1.92, 9.49, 12.41], [1.92, 8.13, 14.32], [3.83, 9.49, 14.32], [0.0, 6.78, 14.32], [0.0, 5.42, 16.24], [1.92, 6.78, 16.24], [1.92, 9.49, 16.24], [1.92, 8.13, 18.16], [0.0, 9.49, 18.16], [3.83, 6.78, 18.16], [0.0, 5.45, 20.06], [1.92, 6.78, 20.1], [1.92, 9.48, 20.1], [1.92, 8.12, 22.14], [0.0, 9.47, 22.03], [0.0, 6.77, 22.04], [0.0, 5.3, 23.8], [1.92, 6.64, 24.01], [1.92, 9.6, 24.0], [1.92, 9.86, 47.01], [3.83, 8.04, 46.92], [0.0, 8.05, 44.48], [1.91, 9.86, 44.57], [1.92, 6.24, 41.87], [0.0, 8.05, 41.87], [0.0, 8.05, 39.28], [1.92, 6.24, 39.28], [1.92, 9.86, 36.69], [0.0, 8.05, 36.69], [0.0, 8.05, 34.11], [1.92, 9.86, 34.11], [1.92, 9.86, 31.52], [0.0, 8.05, 31.52], [0.0, 8.05, 29.04], [1.92, 9.91, 28.96], [1.92, 9.71, 26.45], [0.0, 8.06, 26.65], [1.92, 6.24, 47.01], [3.83, 4.43, 46.92], [0.0, 4.44, 44.48], [1.91, 6.25, 44.57], [1.92, 2.63, 41.87], [0.0, 4.44, 41.87], [0.0, 4.44, 39.28], [1.92, 2.63, 39.28], [1.92, 6.24, 36.69], [0.0, 4.44, 36.69], [0.0, 4.44, 34.11], [1.92, 6.24, 34.11], [1.92, 6.24, 31.52], [0.0, 4.44, 31.52], [-0.0, 4.38, 28.88], [1.92, 6.23, 28.97], [1.92, 6.35, 26.49], [3.84, 4.56, 26.23], [1.92, 2.63, 47.01], [3.83, 0.81, 46.92], [0.0, 0.82, 44.48], [1.91, 2.63, 44.57], [1.92, 9.86, 41.87], [0.0, 0.82, 41.87], [0.0, 0.82, 39.28], [1.92, 9.86, 39.28], [1.92, 2.63, 36.69], [0.0, 0.82, 36.69], [0.0, 0.82, 34.11], [1.92, 2.63, 34.11], [1.92, 2.63, 31.52], [0.0, 0.82, 31.52], [-0.0, 0.85, 28.86], [1.92, 2.64, 28.88], [1.92, 2.66, 25.94], [3.84, 0.74, 26.18]], "largest_force_eV_per_A": 0.054}, "notes_on_the_results": {"warnings": ["The slab of PrN carries a field, by which its levels are put 0.13 eV higher at the interface than in its middle. The values are less sure for that.", "r²SCAN all but closes PrN's gap, so its edges are less sure."]}, "run_times": ["structure search with the learned potential PET-MAD and D3 (114 atoms): 197 s on 16 vCPUs (AMD EPYC).", "r²SCAN+rVV10 potentials and edges of a bulk crystal in our DFT code (3 atoms): 14 s on 16 vCPUs (AMD EPYC).", "HSE06 band edges of a bulk crystal in our DFT code, 2 runs (2 to 3 atoms): 28 to 74 s each on 16 vCPUs (AMD EPYC).", "r²SCAN+rVV10 potentials and edges of a bulk crystal in our DFT code (2 atoms): 4 s on 16 vCPUs (AMD EPYC).", "r²SCAN+rVV10 relaxation of a slab in our DFT code, 2 runs (60 to 114 atoms): 585 to 3,489 s each on 16 vCPUs (AMD EPYC, Intel Xeon).", "r²SCAN+rVV10 single point of a slab in our DFT code, 2 runs (60 to 114 atoms): 187 to 1,553 s each on 16 vCPUs (AMD EPYC, Intel Xeon).", "r²SCAN+rVV10 relaxation of a slab in our DFT code (54 atoms): 109 s on 16 vCPUs (Intel Xeon).", "r²SCAN+rVV10 single point of a slab in our DFT code (54 atoms): 24 s on 16 vCPUs (AMD EPYC)."]}